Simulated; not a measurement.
{"series": "Reactions of RuHCl3 in the gas: exchange at Ru–Cl", "what_changes": "the other molecule", "about": "These values are gathered from the members' own records, and the series may have further members that aren't given here. A pair of members is compared in the methods that have both. The methods disagree on it if two put it in opposite orders, each by more than any stated margin, and it's otherwise too close to tell if one is within that margin. Signs are counted likewise. A percentage is null where the mean size is within the margin. Agreement between methods doesn't show that they're right.", "quantities": [{"quantity": "the reaction's enthalpy at 298 K, in kJ/mol", "methods_and_checks": ["Single points in def2-TZVPD in PySCF, on ωB97X-D3(BJ) structures (or in a few cases ωB97X-V's) that the learned potential OrbMol-v2 proposed, with harmonic thermal terms. Each is one reaction of free molecules in the gas, which was listed by rule, and the pair may react faster in another way. Against measurements on small molecules, ωB97M-V missed three of our five marks. Its reaction enthalpies are off by 7 kJ/mol on average (8%) in 27 cases with no transition metal, which passed, and by 20 (24%) in 14 with one, which missed. Its 16 rates of abstraction are off threefold on average, which passed. Its 12 other rates are off twentyfold, and their changes between like cases by 106%, which missed. The worst are its only two of transition metals: Ti(NMe2)4 with NH3 is ten million times too slow, for no known reason, and Fe(CO)4 with H2, which changes spin, 20,000 times too fast. Its 20 activation energies are off by 7 kJ/mol (42%), which missed. In that order CCSD(T), which lacks that Ti case, is off by 6%, 16%, elevenfold, eightfold and 21%. Four more cases have no calculated rate. Nearly all the rates are of silanes and germanes, and none is of Mo, W, Ru, Rh or Ir, nor of an exchange between centres, a silylation, an addition to an oxo or a transfer of O."], "members": [{"member": "RuHCl3 + AlH3 → RuH2Cl2 + AlH2Cl (RuH2Cl2 as a triplet)", "note": "Its own record has doubts.", "ωB97M-V": -163.3, "PW6B95-D3(BJ)": -152.9, "PBE0-D3(BJ)": -161.3, "r²SCAN-D4": -159.3}, {"member": "RuHCl3 + BH3 → RuH2Cl2 + BH2Cl (RuH2Cl2 as a triplet)", "note": "Its own record has doubts.", "ωB97M-V": -99.0, "PW6B95-D3(BJ)": -91.2, "PBE0-D3(BJ)": -101.0, "r²SCAN-D4": -95.3}, {"member": "RuHCl3 + H2 → RuH2Cl2 + HCl (RuH2Cl2 as a triplet)", "note": "Its own record has doubts.", "ωB97M-V": -12.5, "PW6B95-D3(BJ)": 0.5, "PBE0-D3(BJ)": -11.7, "r²SCAN-D4": -0.3}, {"member": "RuHCl3 + SiH4 → RuH2Cl2 + SiH3Cl (RuH2Cl2 as a triplet)", "note": "Its own record has doubts.", "ωB97M-V": -87.0, "PW6B95-D3(BJ)": -75.6, "PBE0-D3(BJ)": -84.9, "r²SCAN-D4": -79.2}], "agreement": {"margin": 4.0, "all methods": {"on_each_member's_sign": {"agree": 3, "disagree": 0, "too_close_to_tell": 1}, "on_each_pair's_order": {"agree": 6, "disagree": 0}}, "PW6B95-D3(BJ) against ωB97M-V": {"on_each_member's_sign": {"agree": 3, "disagree": 0, "too_close_to_tell": 1}, "on_each_pair's_order": {"agree": 6, "disagree": 0}, "mean_difference": 10.7, "mean_absolute_difference_as_percent_of_the_mean_size": 11.8, "mean_absolute_difference_in_changes_between_members_as_percent_of_their_mean_size": 3.6}, "PBE0-D3(BJ) against ωB97M-V": {"on_each_member's_sign": {"agree": 4, "disagree": 0}, "on_each_pair's_order": {"agree": 6, "disagree": 0}, "mean_difference": 0.725, "mean_absolute_difference_as_percent_of_the_mean_size": 1.9, "mean_absolute_difference_in_changes_between_members_as_percent_of_their_mean_size": 2.9}, "r²SCAN-D4 against ωB97M-V": {"on_each_member's_sign": {"agree": 3, "disagree": 0, "too_close_to_tell": 1}, "on_each_pair's_order": {"agree": 6, "disagree": 0}, "mean_difference": 6.92, "mean_absolute_difference_as_percent_of_the_mean_size": 7.7, "mean_absolute_difference_in_changes_between_members_as_percent_of_their_mean_size": 6.3}}}]}